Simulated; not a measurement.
{"property": "nucleation of a metal on a surface: a small cluster, flat against heaped", "metal": "Pd", "atoms": 5, "substrate": "Pt(111)", "series": ["Pd clusters on Pt(111), by the number of atoms", "Clusters of 5 atoms on Pt(111), by the metal", "Clusters of 5 Pd atoms, by the substrate"], "slab": "The slab was cut from the bulk crystal, and its lowest 32 atoms are held. Its cell has 64 atoms.", "method": "Plane-wave PAW DFT, with a dipole correction, a 3×3 k-mesh and 0.15 eV of Gaussian smearing, from which the energies are extrapolated to none. r²SCAN+rVV10 (cutoff 570 eV) chose the structures. RPBE (420 eV) and PBEsol (420 eV) relaxed those again wherever they give a value, with no wider search. Each of these has its own lattice constant. In the DFT code each final energy had a search for lower electronic states with collinear spins, which doesn't try every magnetic order. There is no spin–orbit, zero-point or thermal term, and no vibrations were calculated. The free atom is in each method's lowest state, which needn't be the real atom's.", "search": "The learned potentials PET-MAD-S v1.6.0 and PET-OMat-S v1.0.0 (with D3) relaxed 200 random, grown and altered starts, and any that split or came within 4.3 Å of its periodic image was dropped. r²SCAN+rVV10 at 450 eV on a 2×2 k-mesh shifted off Γ began to relax 16 of their low structures, and went on with 7, of which 2 had the full settings. A potential also chose some of the relaxations' steps, but every structure here ends on DFT's own forces (at most 0.06 eV/Å, or 0.08 in the other relaxed methods).", "definitions": "A cluster is heaped if an atom sits on top of others, or stands over 1.2 Å above one and clearly further from the slab, so an upright one counts. Any other is called flat, and can be tilted, puckered or even three-dimensional. Either may be a saddle. One under which a bond of the slab has parted counts apart, as reacted. Reactions, alloying and defects weren't searched for. But for their difference, the energies are of the lower of flat and heaped, and a positive binding is a gain.", "known_errors": "This method missed our own marks against measurements. In r²SCAN+rVV10, dimers' binding on metals had a median error of 47% (0.09 eV; always guessing the measured median gives 34%), too strong in 6 of 14, with the right sign in 10 of 11 changes over 0.1 eV. Lone atoms' binding, nearly all on metals, had a median error of 26% (0.53 eV; always guessing the measured median gives 15%), too strong in 21 of 26, with the right sign in 48 of 62 changes over 0.1 eV. Whether the flat cluster of six is the lower gave the observed wetting in 50 of 59 pairs, and wrongly said 'wets' in 9 and 'does not wet' in 0, while guessing that metals alone are wetted gets 50. No nitride, silica or passivated face was among these. A search of twice the effort from another seed, on 25 random pairs of this sort, ended over 0.1 eV lower for 8 of 129 structures and as much higher for 1 (by at most 1.2 eV, or 11% of that one's binding against free atoms). It found 6 forms that the first hadn't, and missed 3. With a denser mesh (and a metal one layer thicker) or a wider sheet, the binding per atom of 12 clusters of four against free atoms moved by at most 0.09 eV (2%). Heaped less flat moved by at most 0.11 eV (10% of its mean size), but for one case whose new search missed the lowest heap, by 2.0 eV.", "doubts": ["Bulk Pd is magnetic in r²SCAN+rVV10 and RPBE, which the real metal isn't.", "Some of these results are doubtful; see the notes after them."], "energies_eV": {"heaped less flat, for the whole cluster (positive if flat is lower)": {"r²SCAN+rVV10": 0.92, "RPBE": 0.66, "PBEsol": 0.86}, "binding per atom, against lone adatoms": {"r²SCAN+rVV10": 0.23, "RPBE": 0.14, "PBEsol": 0.3}, "binding of the last atom, against a lone adatom": {"r²SCAN+rVV10": 0.4, "RPBE": 0.25, "PBEsol": 0.5}, "energy per atom over the bulk metal": {"r²SCAN+rVV10": 0.43, "RPBE": 0.28, "PBEsol": 0.48}, "binding per atom, against free atoms": {"r²SCAN+rVV10": 4.01, "RPBE": 2.82, "PBEsol": 3.97}, "binding against two clusters, of 3 and 2 atoms": {"r²SCAN+rVV10": 0.56, "RPBE": 0.34, "PBEsol": 0.71}}, "agreement_on_the_sign": {"heaped less flat, for the whole cluster (positive if flat is lower)": "all 3 methods agree", "binding per atom, against lone adatoms": "all 3 methods agree"}, "structures_in_r²SCAN+rVV10": {"surface_cell_ang": [[11.1, 0.0], [5.55, 9.62]], "flat": {"shape": "planar", "raised_atoms": 0, "distances_between_neighbours_ang": [2.69, 2.72, 2.72, 2.75, 2.76, 2.77, 2.77], "each_atom's_nearest_in_the_slab_ang": ["Pt 2.61, Pt 2.62, Pt 2.64", "Pt 2.67, Pt 2.70, Pt 2.70", "Pt 2.63, Pt 2.67, Pt 2.68", "Pt 2.63, Pt 2.67, Pt 2.68", "Pt 2.61, Pt 2.62, Pt 2.64"], "heights_over_the_clean_slab's_highest_atom_but_H_ang": [2.02, 2.07, 2.06, 2.06, 2.02], "largest_move_of_a_slab_atom_but_H_ang": 0.12, "bader_charge_e": 0.3, "atoms'_Hirshfeld_moments_muB": [0.0, 0.0, 0.0, 0.0, 0.0], "moment_of_the_cell_muB": 0.0, "work_function_eV": 4.75, "binding_within_the_cluster_lifted_off_and_frozen_eV": 8.0, "binding_of_that_frozen_cluster_to_the_slab_eV": 12.04, "distance_to_its_periodic_image_ang": 5.7, "atoms_from_its_middle_ang": ["Pd 0.53 2.84 -0.03", "Pd -0.83 0.48 0.03", "Pd 1.92 0.44 0.01", "Pd 0.57 -1.89 0.01", "Pd -2.19 -1.88 -0.03"], "nearest_slab_atoms_ang": ["Pt 2.01 2.14 -2.06", "Pt -0.85 -2.80 -2.06", "Pt -0.96 2.18 -2.07", "Pt -2.36 -0.25 -2.07", "Pt 1.99 -2.76 -2.02", "Pt 3.39 -0.34 -2.02", "Pt -3.72 -2.72 -2.00", "Pt 0.50 4.58 -2.00", "Pt 0.52 -0.30 -2.14"]}, "heaped": {"shape": "three-dimensional", "raised_atoms": 1, "distances_between_neighbours_ang": [2.6, 2.6, 2.61, 2.61, 2.79, 2.81, 2.85, 2.86], "each_atom's_nearest_in_the_slab_ang": ["Pt 4.08", "Pt 2.59, Pt 2.66, Pt 2.71", "Pt 2.60, Pt 2.63, Pt 2.67", "Pt 2.60, Pt 2.63, Pt 2.67", "Pt 2.59, Pt 2.66, Pt 2.72"], "heights_over_the_clean_slab's_highest_atom_but_H_ang": [3.7, 2.05, 2.01, 2.01, 2.05], "largest_move_of_a_slab_atom_but_H_ang": 0.14, "bader_charge_e": 0.34, "atoms'_Hirshfeld_moments_muB": [0.0, 0.0, 0.0, 0.0, 0.0], "moment_of_the_cell_muB": 0.0, "work_function_eV": 4.79, "binding_within_the_cluster_lifted_off_and_frozen_eV": 9.29, "binding_of_that_frozen_cluster_to_the_slab_eV": 9.83, "distance_to_its_periodic_image_ang": 7.3, "atoms_from_its_middle_ang": ["Pd 0.00 -0.02 1.33", "Pd -1.39 1.44 -0.31", "Pd -1.41 -1.42 -0.35", "Pd 1.40 -1.42 -0.35", "Pd 1.40 1.43 -0.31"], "nearest_slab_atoms_ang": ["Pt 1.43 0.05 -2.50", "Pt -1.42 0.05 -2.50", "Pt -2.84 -2.43 -2.32", "Pt 2.85 -2.42 -2.32", "Pt -2.82 2.47 -2.31", "Pt 2.84 2.47 -2.30", "Pt 0.00 -2.48 -2.36", "Pt 0.01 2.53 -2.37"]}}, "lone_adatom": {"binding_against_the_free_atom_eV": {"r²SCAN+rVV10": 3.78, "RPBE": 2.68, "PBEsol": 3.67}, "in_r²SCAN+rVV10": {"each_atom's_nearest_in_the_slab_ang": ["Pt 2.57, Pt 2.57, Pt 2.57"], "heights_over_the_clean_slab's_highest_atom_but_H_ang": [1.94], "largest_move_of_a_slab_atom_but_H_ang": 0.1, "bader_charge_e": 0.15, "atoms'_Hirshfeld_moments_muB": [0.0], "moment_of_the_cell_muB": 0.0, "work_function_eV": 5.29}}, "free_atom's_unpaired_electrons": {"r²SCAN+rVV10": 0.0, "RPBE": 0.0, "PBEsol": 0.0}, "bulk_metal_cohesive_energy_eV": {"r²SCAN+rVV10": 4.44, "RPBE": 3.09, "PBEsol": 4.44}, "clean_slab_in_r²SCAN+rVV10": {"work_function_eV": 5.83}, "other_runs": "Those of the lone adatom, the clean slab and the other references are in this pair's record of two atoms, and each smaller cluster's in its own.", "notes_on_the_results": {"doubts": ["The program questioned the state or energy of the lone adatom in r²SCAN+rVV10 (unconfirmed_nonmagnetic_state), the flat cluster of 4 in r²SCAN+rVV10 (unconfirmed_nonmagnetic_state), the flat cluster in r²SCAN+rVV10 (unconfirmed_nonmagnetic_state), the heaped cluster in r²SCAN+rVV10 (unconfirmed_nonmagnetic_state) and the clean slab in r²SCAN+rVV10 (unconfirmed_nonmagnetic_state)."]}, "run_times": ["search for a cluster's structures on the learned potential PET-MAD-S v1.6.0 (69 atoms): 387 s on 8 vCPUs (AMD EPYC).", "search for a cluster's structures on the learned potential PET-OMat-S v1.0.0 (69 atoms): 155 s on 8 vCPUs (AMD EPYC).", "r²SCAN+rVV10 points of a first look at a cluster (first steps chosen on PET-MAD-S v1.6.0, corrected to them), in the DFT code, 8 runs (69 atoms): 18 to 20 s each on one H100.", "r²SCAN+rVV10 points of a first look at a cluster (first steps chosen on PET-OMat-S v1.0.0, corrected to them), in the DFT code, 8 runs (69 atoms): 16 to 20 s each on one H100.", "r²SCAN+rVV10 points that relax a cluster (first steps chosen on PET-OMat-S v1.0.0, corrected to them), in the DFT code (69 atoms): 33 s on one H100.", "r²SCAN+rVV10 points that relax a cluster, with the search for lower states (first steps chosen on PET-OMat-S v1.0.0, corrected to them), in the DFT code (69 atoms): 99 s on one H100.", "r²SCAN+rVV10 points that relax a cluster, with the search for lower states (first steps chosen on PET-MAD-S v1.6.0, corrected to them), in the DFT code (69 atoms): 83 s on one H100.", "RPBE points that relax a cluster, with the search for lower states (first steps chosen on PET-OMat-S v1.0.0, corrected to them), in the DFT code (69 atoms): 28 s on one H100.", "PBEsol points that relax a cluster, with the search for lower states (first steps chosen on PET-OMat-S v1.0.0, corrected to them), in the DFT code (69 atoms): 28 s on one H100.", "r²SCAN+rVV10 single points of a cluster lifted off its slab, with the search for lower states, in the DFT code, 2 runs (5 atoms): 13 to 16 s each on one H100.", "RPBE points that relax a cluster, with the search for lower states (first steps chosen on PET-MAD-S v1.6.0, corrected to them), in the DFT code (69 atoms): 31 s on one H100.", "PBEsol points that relax a cluster, with the search for lower states (first steps chosen on PET-MAD-S v1.6.0, corrected to them), in the DFT code (69 atoms): 29 s on one H100."]}